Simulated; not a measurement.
{"property": "how strain changes a point defect's energies", "host": "germanium", "formula": "Ge", "defect": "Ta on a site of Ge", "symbol": "Ta_Ge", "method": "Plane-wave PAW DFT, in a supercell of 256 sites with one k-point away from Γ, Gaussian smearing of 0.01 eV and no symmetry, at 0 K and without vibrations, dispersion or spin–orbit coupling. Each charge starts from its own lowest site, structure and spin, which a search of many sites, rebonded shapes and random moves had found in r²SCAN and HSE06, without strain. Other low shapes or spins were tried again here, and any that came lower was taken. HSE06 relaxed the atoms to 0.005 eV/Å without strain, and to 0.01 at each strain of the series. DD-r²SCAN and r²SCAN each moved the atoms again, without strain. Each method has its own lattice and elastic constants, and its cutoff's middle is 390 eV in HSE06, 450 eV in DD-r²SCAN and 450 eV in r²SCAN. DD-r²SCAN is a dielectric-dependent global hybrid on r²SCAN, whose 5.8% of exact exchange is the inverse of r²SCAN's optical permittivity. Each relaxed cell was searched for lower electronic states, with an open shell's net spin held. A strained one starts from the unstrained structure and magnetic order, so another form may come lower under strain. Dipoles come from the stress less the perfect supercell's, averaged over the defect's own symmetry. Charged formation energies have Kumagai and Oba's correction, with r²SCAN's static permittivity and its slope in the strain. Their dipoles take the band edge's own slope, in place of the program's estimated offset.", "known_error": "Against measurements, and as a share of their mean size, HSE06 missed the volumes of 12 dopants in Si, Ge, GaAs and diamond by 20% on average, the pressure shifts of 16 levels in Si, Ge, GaAs and InP by 19%, and the traceless dipoles of 6 defects in Si and diamond by 26%, with every clear sign right. Most of those levels' shifts are largely the band's own. No other host was checked, and so no oxide or nitride.", "definitions": "Strain and stress are positive in tension. The conventional cell's a lies along x and its b in the plane of x and y, and tensors are listed as xx, yy, zz, yz, xz and xy. The elastic dipole is minus the formation energy's slope in the strain, with the atoms' chemical potentials fixed. The relaxation volume is that energy's slope in the pressure, where 1 Å³ is 6.24 meV/GPa. It's the crystal's change of volume at a fixed number of sites. An atom's listed neighbours are only its nearest, and may leave out bonds that are over about a tenth longer. A charged defect's values depend on where its electrons go, and have the Fermi level tied to the valence band's top unless they name the conduction band. Where a strain splits either edge, dipoles and slopes take its mean, while the series takes the highest valence state and the lowest conduction one. Germanium's gap and conduction edge are taken at L, as in the real crystal, though a method can put Γ lower. Under biaxial strain the crystal is a film on the named plane with a free face, and under uniaxial stress a bar along the named direction with free sides, both by linear elasticity. Planes or directions that are alike in HSE06 are listed apart where another method tells them apart. They may be alike only by chance. Otherwise that method's state has less symmetry, or a slight distortion was averaged away in HSE06, and then which of them is singled out is arbitrary. Slopes are for the printed orientation under each equivalent plane or direction. The series takes at each sign the one that lowers the energy most, as if the defect could turn. Each charge is oriented and turned by itself, so the difference of two charges' printed slopes needn't be a level's.", "notes": ["In this host relaxation volumes, and the slopes that follow from them, depend on the supercell's size. In r²SCAN a larger supercell changed 9 of 13 tested states' relaxation volumes in this host by 12 to 36%."], "host_crystal": {"space_group": "Fd-3m", "a_b_c_Å": {"HSE06": [5.686, 5.686, 5.686], "DD-r²SCAN": [5.667, 5.667, 5.667], "r²SCAN": [5.676, 5.676, 5.676]}, "volume_per_atom_Å3": {"HSE06": 22.98, "DD-r²SCAN": 22.75, "r²SCAN": 22.86}, "bulk_modulus_GPa": {"HSE06": 72, "DD-r²SCAN": 74, "r²SCAN": 72}, "elastic_constants_in_HSE06_GPa": {"C11": 128, "C12": 44, "C44": 68}, "band_gap_eV": {"HSE06": 0.74, "DD-r²SCAN": 0.67, "r²SCAN": 0.43}, "gap_under_pressure_meV_per_GPa": {"HSE06": 50.6, "DD-r²SCAN": 48.3, "r²SCAN": 46.5}, "dipole_to_add_per_unit_charge_for_the_conduction_band_in_HSE06_eV": [3.7, 3.7, 3.7, 0.0, 0.0, 0.0]}, "states": [{"charge": 0, "net_spin_μB": 1, "structure_in_HSE06": {"point_group_within_0.04_Å": "-42m", "in_words": "One Ta has 4 Ge at 2.54 Å, and lies on a site of Ge, which in the perfect crystal has 4 neighbours at a mean 2.46 Å. The largest moments, in μB, are 0.77 on Ta.", "nearest_atoms_Å": ["Ta 0.00 0.00 0.00", "Ge 1.46 -1.46 -1.48", "Ge -1.46 1.46 -1.48", "Ge -1.46 -1.46 1.48", "Ge 1.46 1.46 1.48"]}, "Bader_charges_and_volumes_in_HSE06": "Ta +1.11 e and 21.9 Å³", "elastic_dipole_eV": {"HSE06": [3.4, 3.4, 5.9, 0.0, 0.0, 0.0], "DD-r²SCAN": [4.5, 2.8, 5.8, 0.0, 0.0, 0.0], "r²SCAN": [4.4, 2.6, 5.6, 0.0, 0.0, 0.0]}, "relaxation_volume_Å3": {"HSE06": 9.4, "DD-r²SCAN": 9.5, "r²SCAN": 9.4}, "slopes_of_the_formation_energy": {"meV_per_%_of_biaxial_strain": {"(0 0 1)": {"HSE06": -27, "DD-r²SCAN": -32, "r²SCAN": -31}, "(0 1 0)": {"HSE06": -69, "DD-r²SCAN": -83, "r²SCAN": -81}, "(1 0 0)": {"HSE06": -69, "DD-r²SCAN": -55, "r²SCAN": -51}}, "meV_per_%_of_strain_under_uniaxial_stress": {"[1 1 0], [1 -1 0]": {"HSE06": -13, "DD-r²SCAN": -16, "r²SCAN": -15}, "[1 0 -1], [1 0 1]": {"HSE06": -34, "DD-r²SCAN": -41, "r²SCAN": -40}, "[0 1 1], [0 1 -1]": {"HSE06": -34, "DD-r²SCAN": -27, "r²SCAN": -25}}}}, {"charge": -1, "net_spin_μB": 2, "structure_in_HSE06": {"point_group_within_0.04_Å": "-43m", "in_words": "One Ta has 4 Ge at 2.53 Å, and lies on a site of Ge, which in the perfect crystal has 4 neighbours at a mean 2.46 Å. The largest moments, in μB, are 1.37 on Ta.", "nearest_atoms_Å": ["Ta 0.00 0.00 0.00", "Ge 1.46 -1.46 -1.46", "Ge -1.46 -1.46 1.46", "Ge 1.46 1.46 1.46", "Ge -1.46 1.46 -1.46"]}, "Bader_charges_and_volumes_in_HSE06": "Ta +1.03 e and 22.0 Å³", "elastic_dipole_eV": {"HSE06": [4.6, 4.6, 4.6, 0.0, 0.0, 0.0], "DD-r²SCAN": [4.6, 4.6, 4.6, 0.0, 0.0, 0.0], "r²SCAN": [4.4, 4.4, 4.4, 0.0, 0.0, 0.0]}, "relaxation_volume_Å3": {"HSE06": 10.1, "DD-r²SCAN": 10.0, "r²SCAN": 9.7}, "relaxation_volume_with_the_Fermi_level_at_the_conduction_band_Å3": {"HSE06": 2.0, "DD-r²SCAN": 2.3, "r²SCAN": 2.3}, "slopes_of_the_formation_energy": {"meV_per_%_of_biaxial_strain": {"(0 0 1), (0 1 0), (1 0 0)": {"HSE06": -60, "DD-r²SCAN": -60, "r²SCAN": -57}}, "meV_per_%_of_strain_under_uniaxial_stress": {"[1 1 0], [1 -1 0], [1 0 -1], [0 1 1], [1 0 1], [0 1 -1]": {"HSE06": -29, "DD-r²SCAN": -30, "r²SCAN": -28}}}}], "levels": [{"transition": "(0/-1)", "above_the_valence_band_eV": {"HSE06": 0.32, "DD-r²SCAN": 0.23, "r²SCAN": 0.13}, "growth_of_its_distance_from_the_valence_band_meV_per_GPa": {"HSE06": 5, "DD-r²SCAN": 4, "r²SCAN": 2}, "growth_of_its_distance_from_the_conduction_band_meV_per_GPa": {"HSE06": 46, "DD-r²SCAN": 45, "r²SCAN": 44}}], "agreement_of_the_methods": "Each of the defect's volumes and slopes has 3 methods. Of the 13 that aren't close to zero, they agree on every sign, and their range is a median 17% of the largest size. They agree on the order of the charges' volumes.", "series_in_HSE06": {"hydrostatic_pressure": {"volume_change_%": [-1.5, 0.0, 1.5], "pressure_GPa": [1.13, 0.0, -1.04], "band_gap_eV": [0.796, 0.74, 0.686], "charge_0": {"change_in_formation_energy_meV": [65, 0, -62], "mean_distance_from_Ta_to_its_4_nearest_Ge_Å": [2.535, 2.544, 2.553]}, "charge_-1": {"change_in_formation_energy_meV": [70, 0, -68], "mean_distance_from_Ta_to_its_4_nearest_Ge_Å": [2.522, 2.531, 2.54]}, "(0/-1)_above_the_valence_band_eV": [0.329, 0.324, 0.318]}, "biaxial_strain_on_(0 0 1)_unless_another_is_named": {"strain_%": [-2.0, -1.0, 0.0, 1.0, 2.0], "stress_GPa": [-3.05, -1.47, 0.0, 1.36, 2.62], "volume_change_per_unit_strain": 1.3, "band_gap_eV": [0.715, 0.735, 0.74, 0.598, 0.45], "rise_of_the_valence_top_beyond_its_mean_slope_meV": [101, 48, 0, 91, 179], "what_spin–orbit_coupling_would_add_to_that_rise_meV": [1, 0, 0, -35, -54], "charge_0": {"plane": ["(0 0 1)", "(0 0 1)", null, "(0 1 0)", "(0 1 0)"], "change_in_formation_energy_meV": [28, 21, 0, -79, -167], "mean_distance_from_Ta_to_its_4_nearest_Ge_Å": [2.53, 2.537, 2.544, 2.552, 2.561]}, "charge_-1": {"change_in_formation_energy_meV": [-2, 7, 0, -154, -311], "mean_distance_from_Ta_to_its_4_nearest_Ge_Å": [2.516, 2.523, 2.531, 2.539, 2.548]}, "(0/-1)_above_the_valence_band_eV": [0.293, 0.309, 0.324, 0.249, 0.18]}, "uniaxial_stress_along_[1 1 0]_unless_another_is_named": {"strain_%": [-1.0, 0.0, 1.0], "stress_GPa": [-1.42, 0.0, 1.35], "volume_change_per_unit_strain": 0.64, "band_gap_eV": [0.639, 0.74, 0.616], "rise_of_the_valence_top_beyond_its_mean_slope_meV": [68, 0, 44], "what_spin–orbit_coupling_would_add_to_that_rise_meV": [-27, 0, -12], "charge_0": {"direction": ["[1 1 0]", null, "[1 0 -1]"], "change_in_formation_energy_meV": [8, 0, -38], "mean_distance_from_Ta_to_its_4_nearest_Ge_Å": [2.541, 2.544, 2.548]}, "charge_-1": {"change_in_formation_energy_meV": [-42, 0, -75], "mean_distance_from_Ta_to_its_4_nearest_Ge_Å": [2.527, 2.531, 2.535]}, "(0/-1)_above_the_valence_band_eV": [0.274, 0.324, 0.287]}}, "run_times": ["HSE06 relaxation and search for lower states of the perfect supercell, in the DFT code (256 atoms): 84 s on one H200.", "HSE06 relaxation and search for lower states, in the DFT code, 2 runs (256 atoms): 101 to 471 s each on one H200.", "HSE06 relaxations and searches for lower states under strain of the perfect supercell, in the DFT code, 5 runs (256 atoms): 146 to 286 s each on one H200.", "HSE06 relaxations and searches for lower states under strain, in the DFT code (256 atoms): 2,164 s on one H100.", "r²SCAN relaxation and search for lower states of the perfect supercell, in the DFT code (256 atoms): 252 s on 32 vCPUs (AMD EPYC).", "r²SCAN relaxation, in the DFT code, 2 runs (256 atoms): 408 to 707 s each on 32 vCPUs (AMD EPYC, Intel Xeon).", "HSE06 relaxations and searches for lower states under strain, in the DFT code (256 atoms): 677 s on one H200.", "DD-r²SCAN relaxation and search for lower states of the perfect supercell, in the DFT code (256 atoms): 108 s on one H200.", "DD-r²SCAN relaxation and search for lower states, in the DFT code, 2 runs (256 atoms): 131 to 418 s each on one H100.", "r²SCAN relaxation and search for lower states, in the DFT code, 2 runs (256 atoms): 2,014 to 2,459 s each on 32 vCPUs (AMD EPYC, Intel Xeon)."]}